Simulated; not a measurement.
{"formula": "NiV2Se5", "space_group": "Cmcm", "property": "a calculation that gave no result", "of": {"calculation": "magnetocrystalline anisotropy", "settings": {"functional": "r2SCAN", "self-consistent": false}}, "method": {"name": "magnetocrystalline anisotropy, for the crystal as relaxed in r²SCAN+rVV10", "program": "dft"}, "notes": ["The remaining notes are on the crystal's structure and ground state.", "Without a U, r²SCAN+rVV10 can turn an insulating sulfide or selenide with moments into a metal, as r²SCAN did GaV₄S₈ in our tests, though most such metals had no gap in HSE06 either.", "r²SCAN+rVV10 can give a metal moments that are too large, or that the real one lacks, and can choose the wrong order."], "structure": {"cell": {"a": 3.337, "b": 12.691, "c": 15.289}, "sites": [["Ni", "4c", 0, 0.199, 0.25], ["V", "8f", 0, 0.2792, 0.6101], ["Se", "4c", 0, 0.8239, 0.25], ["Se", "8f", 0, 0.083, 0.1362], ["Se", "8f", 0, 0.349, 0.0468]], "relaxed_in": "r²SCAN+rVV10", "starting_structure": "a guess, made by putting other elements into another crystal's structure, and relaxing or resizing it with learned potentials"}, "ground_state": {"method": "r²SCAN+rVV10", "program": "dft", "energy_above_hull_meV_per_atom": 72, "magnetic_order": "antiferromagnetic"}, "notes_on_the_results": {"notes": ["The anisotropy is not settled, since the spins' response to spin–orbit coupling comes out unstable. An unstable response may be the method's fault, or the calculated collinear order may be no minimum."]}, "run_times": {"this_calculation": ["r²SCAN single point with force-theorem magnetic anisotropy, stopped by an error, 3 runs (16 atoms, 160 k-points, spin-polarised): 2.3 to 6.1 min each on 16 vCPUs, summing to 12 min."]}}